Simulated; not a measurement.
{"subject": "Diffusion of C as an interstitial along the Σ9 (221)[1-10] symmetric tilt boundary of RuAl (CsCl type)", "series": ["Interstitials diffusing along the Σ9 (221)[1-10] symmetric tilt boundary of RuAl (CsCl type), in which the moving element changes", "Diffusion of C as an interstitial along grain boundaries of RuAl (CsCl type), in which the boundary changes"], "method": "Plane-wave PAW r²SCAN, at a cutoff of 450 eV, with no spin–orbit coupling, zero-point energy, tunnelling or entropy. The periodic cell has 144 sites and one defect, 8.9 Å from its images. Its size is fixed, as are the atoms at its second boundary, 12.2 Å away. The perfect crystal's cell has 128 sites, and meshes that are about as dense. A learned potential proposed the defect's forms and the hops between them, some of several atoms at once, within about 4.5 Å of the boundary. An optimiser of ours then relaxed on r²SCAN's forces the forms that might be lowest, and the forms and saddles of the lowest routes, aiming at 0.03 eV/Å, on 5 k-points and with a Gaussian smearing of 0.25 eV. Those runs had no spin. Hops in which atoms pass from site to site in a ring round the cell, or that take an antisite about half its width from the rest of the defect, were left out. Each relaxed hop was traced from end to end, in steps that move no atom by more than about 1 Å, so a short one may have no points but its ends and its top. No frequencies were calculated. Each energy is a single point on 30 k-points, with a search for lower electronic states, extrapolated from a smearing of 0.15 eV. There the program solves a few k-points and interpolates to the rest, and the search's trials take a coarser mesh. The other methods are such single points on r²SCAN's deciding structures, on 30 k-points, scaled to their own volume of RuAl: PBEsol (390 eV, lengths × 0.9975) and RPBE (390 eV, lengths × 1.0131). Lengths, charges and moments are r²SCAN's. A route is a chain of hops that carries C on without end, at least partly along the named direction, and its migration barrier is its highest point over that defect's lowest form. Each migration barrier counts from the lowest state in its own cell, so where the boundary binds the mover it can have a higher one than the crystal and still carry more.", "known_errors": "In random cases without a gap, a second search, twice as hard and on another potential, changed the easiest direction's value by 0.03 eV on average (2% of the mean value), and by over 0.1 eV in 4 of 32, and the other direction's by 0.02 eV on average (1% of the mean value), and by over 0.1 eV in 3 of 32. In tests, mostly of metals' grain boundaries, a new search in a cell of about twice the area changed the easiest direction's value by 0.15 eV on average (8% of the mean value), and by over 0.1 eV in 7 of 12, and the other direction's by 0.13 eV on average (6% of the mean value), and by over 0.1 eV in 3 of 11. One ordered boundary or interface at 0 K isn't a real one, which is more disordered and has many routes.", "lab_check": "Too few measurements could be compared to pass or fail our migration barriers in conducting compounds. The mean error of r²SCAN was 1.56 eV for 3 loosely measured activation energies of guests in films of TiN (205% of their size, with all of ours too high). Such measurements disagree widely, and a film may have open gaps between its grains.", "clean_boundary": {"method": "r²SCAN", "crystal": "CsCl type", "sigma": 9, "disorientation_deg": 38.94, "energy_J_m2": 1.582, "excess_volume_A": 0.28, "work_of_separation_J_m2": 3.98, "roomiest_hole_radius_A": 2.03, "roomiest_hole_radius_in_the_bulk_A": 1.67, "repeat_in_coincidence_cells": 1, "found_by": "A search of 1,009 trials on interatomic potentials, ranked by the learned PET-MAD, varied the grains' slide, the boundary's number of atoms and its repeat, at the crystal's composition. r²SCAN relaxed the lowest candidates, and this is the lowest of those that ended soundly, or the simplest that ties with it. Another form lies within 3% of its energy."}, "in_the_perfect_crystal": [{"defect": "C as an interstitial", "searched": {"PET-MAD": {"starts": 23, "forms": 2, "paths": 15}, "r²SCAN": {"forms": 2, "paths": 1}}, "forms": [{"form": "A", "C": {"neighbours_A": {"Al": [1.93, 1.93], "Ru": [2.02, 2.02, 2.02, 2.02]}, "next_atom_beyond_those_A": 3.36, "Voronoi_volume_A3": 7.9, "Bader_charge_e": -1.61}, "over_the_lowest_form_eV": {"r²SCAN": 0.0}}, {"form": "B", "C": {"neighbours_A": {"Ru": [1.78, 1.78], "Al": [2.2, 2.2, 2.2, 2.2]}, "next_atom_beyond_those_A": 3.33, "Voronoi_volume_A3": 8.6, "Bader_charge_e": -1.56}, "over_the_lowest_form_eV": {"r²SCAN": 1.31}}], "main_hops": [{"hop": 1, "between_forms": ["B", "A"], "atoms_that_move_A": [["C", 1.49]], "C_at_the_top": {"neighbours_A": {"Ru": [1.81, 1.81], "Al": [2.04, 2.04]}, "next_atom_beyond_those_A": 2.54, "Voronoi_volume_A3": 8.9, "Bader_charge_e": -1.43}, "top_over_its_two_ends_eV": {"r²SCAN": [0.4, 1.72]}, "top_over_the_lowest_form_eV": {"r²SCAN": 1.72}}], "lowest_route_in_any_direction": {"hops_in_a_repeat": 2, "repeat_A": 2.98, "highest_hop": 1, "migration_barrier_eV": {"r²SCAN": 1.72, "PBEsol": 1.73, "RPBE": 1.55}}}], "at_the_boundary": [{"defect": "C as an interstitial", "searched": {"PET-MAD": {"starts": 88, "forms": 22, "paths": 182}, "r²SCAN": {"forms": 6, "paths": 6, "further_tops_looked_at": 13}}, "forms": [{"form": "A", "C": {"height_A": 1.44, "neighbours_A": {"Ru": [1.99, 2.01, 2.04, 2.09], "Al": [2.07, 2.29]}, "next_atom_beyond_those_A": 3.16, "Voronoi_volume_A3": 9.6, "Bader_charge_e": -1.28}, "over_the_lowest_form_eV": {"r²SCAN": 0.0}}, {"form": "B", "C": {"height_A": 1.32, "neighbours_A": {"Ru": [1.92, 1.92, 1.94], "Al": [2.08, 2.15]}, "next_atom_beyond_those_A": 3.08, "Voronoi_volume_A3": 10.1, "Bader_charge_e": -1.27}, "over_the_lowest_form_eV": {"r²SCAN": 0.14}}, {"form": "C", "C": {"height_A": 2.64, "neighbours_A": {"Al": [1.94, 1.95], "Ru": [2.0, 2.0, 2.04, 2.06]}, "next_atom_beyond_those_A": 3.09, "Voronoi_volume_A3": 8.0, "Bader_charge_e": -1.61}, "over_the_lowest_form_eV": {"r²SCAN": 1.14}}, {"form": "D", "C": {"height_A": 2.07, "neighbours_A": {"Al": [1.94, 2.01], "Ru": [2.02, 2.02, 2.04, 2.07]}, "next_atom_beyond_those_A": 3.13, "Voronoi_volume_A3": 8.3, "Bader_charge_e": -1.57}, "atoms_between_sites": ["Al", "C"], "over_the_lowest_form_eV": {"r²SCAN": 1.38}}], "main_hops": [{"hop": 1, "between_forms": ["A", "B"], "atoms_that_move_A": [["C", 1.55]], "C_at_the_top": {"height_A": 1.46, "neighbours_A": {"Ru": [1.96, 2.0, 2.04], "Al": [2.15, 2.31]}, "next_atom_beyond_those_A": 2.6, "Voronoi_volume_A3": 9.9, "Bader_charge_e": -1.18}, "top_over_its_two_ends_eV": {"r²SCAN": [0.35, 0.21]}, "top_over_the_lowest_form_eV": {"r²SCAN": 0.35}}, {"hop": 2, "between_forms": ["A", "A"], "atoms_that_move_A": [["C", 1.69]], "C_at_the_top": {"height_A": 1.47, "neighbours_A": {"Ru": [1.96, 2.0, 2.04], "Al": [2.16, 2.31]}, "next_atom_beyond_those_A": 2.61, "Voronoi_volume_A3": 9.9, "Bader_charge_e": -1.18}, "top_over_its_two_ends_eV": {"r²SCAN": [0.35, 0.35]}, "top_over_the_lowest_form_eV": {"r²SCAN": 0.35}}, {"hop": 3, "between_forms": ["A", "A"], "atoms_that_move_A": [["C", 2.53]], "C_at_the_top": {"height_A": 0.39, "neighbours_A": {"Ru": [1.83, 1.85, 1.96]}, "next_atom_beyond_those_A": 2.32, "Voronoi_volume_A3": 10.0, "Bader_charge_e": -1.16}, "top_over_its_two_ends_eV": {"r²SCAN": [1.34, 1.34]}, "top_over_the_lowest_form_eV": {"r²SCAN": 1.34}}, {"hop": 4, "between_forms": ["D", "C"], "atoms_that_move_A": [["C", 2.06]], "C_at_the_top": {"height_A": 2.66, "neighbours_A": {"Ru": [1.84, 2.05, 2.08], "Al": [1.97]}, "next_atom_beyond_those_A": 2.38, "Voronoi_volume_A3": 9.2, "Bader_charge_e": -1.19}, "top_over_its_two_ends_eV": {"r²SCAN": [0.52, 0.77]}, "top_over_the_lowest_form_eV": {"r²SCAN": 1.91}}, {"hop": 5, "between_forms": ["A", "D"], "atoms_that_move_A": [["C", 2.36]], "C_at_the_top": {"height_A": 1.58, "neighbours_A": {"Ru": [1.85, 2.03, 2.03, 2.41], "Al": [1.88, 2.32]}, "next_atom_beyond_those_A": 2.97, "Voronoi_volume_A3": 9.2, "Bader_charge_e": -1.27}, "top_over_its_two_ends_eV": {"r²SCAN": [2.1, 0.72]}, "top_over_the_lowest_form_eV": {"r²SCAN": 2.1}}, {"hop": 6, "between_forms": ["B", "C"], "atoms_that_move_A": [["C", 2.18]], "C_at_the_top": {"height_A": 2.52, "neighbours_A": {"Ru": [1.83, 2.01, 2.05, 2.4], "Al": [1.9, 2.26]}, "next_atom_beyond_those_A": 2.76, "Voronoi_volume_A3": 8.8, "Bader_charge_e": -1.32}, "top_over_its_two_ends_eV": {"r²SCAN": [1.98, 0.98]}, "top_over_the_lowest_form_eV": {"r²SCAN": 2.12}}], "lowest_route_along_[1-10]": {"hops_in_a_repeat": 2, "repeat_A": {"[1-10]": 4.22, "[11-4]": 0.0}, "highest_hop": 3, "migration_barrier_eV": {"r²SCAN": 1.34, "PBEsol": 1.42, "RPBE": 1.18}}, "lowest_route_along_[11-4]": {"hops_in_a_repeat": 4, "repeat_A": {"[1-10]": 2.11, "[11-4]": 6.33}, "highest_hop": 6, "migration_barrier_eV": {"r²SCAN": 2.12, "PBEsol": 2.15, "RPBE": 1.94}}}], "result": {"in the perfect crystal": {"migration_barrier_eV": {"r²SCAN": 1.72, "PBEsol": 1.73, "RPBE": 1.55}}, "along [1-10]": {"migration_barrier_eV": {"r²SCAN": 1.34, "PBEsol": 1.42, "RPBE": 1.18}}, "along [11-4]": {"migration_barrier_eV": {"r²SCAN": 2.12, "PBEsol": 2.15, "RPBE": 1.94}}, "segregation_energy_eV_negative_if_bound": {"r²SCAN": -0.97, "PBEsol": -0.97, "RPBE": -0.87}, "easiest_top_over_the_lowest_state_in_the_perfect_crystal_eV": {"r²SCAN": 0.37, "PBEsol": 0.45, "RPBE": 0.31}, "easiest_direction_less_the_perfect_crystal_eV": {"r²SCAN": -0.38, "PBEsol": -0.3, "RPBE": -0.37}, "agreement": "The methods agree on the sign. In r²SCAN, PBEsol and RPBE the migration barrier is lower along the boundary. They span 0.08 eV, or 21% of the largest.", "with_the_segregation_energy_counted": {"about": "That difference plus the segregation energy is the change in the activation energy of the flux that this defect carries, while it's dilute and in equilibrium with the perfect crystal. A strongly bound one soon fills its sites, and then gains less. Another defect may carry more.", "easiest_direction_less_the_perfect_crystal_eV": {"r²SCAN": -1.35, "PBEsol": -1.27, "RPBE": -1.24}, "agreement": "The methods agree on the sign. In r²SCAN, PBEsol and RPBE that flux has a lower activation energy along the boundary. They span 0.11 eV, or 8% of the largest."}, "log10_rates": {"about": "The common logarithm of (kT/h) exp(−E/kT), per second, with that migration barrier as E. The prefactor is assumed, and entropies and correlation are left out, so it may be off by a few powers of ten. It's for a defect that is already there.", "at_100_C": {"easiest direction": {"r²SCAN": -5.2, "PBEsol": -6.3, "RPBE": -3.0, "spread": 3.3}, "perfect crystal": {"r²SCAN": -10.3, "PBEsol": -10.5, "RPBE": -8.0, "spread": 2.5}}, "at_400_C": {"easiest direction": {"r²SCAN": 3.1, "PBEsol": 2.5, "RPBE": 4.3, "spread": 1.8}, "perfect crystal": {"r²SCAN": 0.3, "PBEsol": 0.2, "RPBE": 1.5, "spread": 1.3}}}}, "structures": {"of": "C as an interstitial, at the boundary, relaxed in r²SCAN", "cell_A": [[6.328, 6.328, 0.0], [-6.328, 6.328, 0.0], [0.0, 0.0, 24.4298]], "boundary_at_z_A": 12.21, "symbols": "Al Al Ru Ru Al Al Ru Al Al Ru Ru Al Al Ru Al Al Ru Ru Al Al Ru Ru Al Ru Al Ru Al Ru Al Ru Al Ru Al Ru Al Ru Al Ru Al Ru Al Al Ru Ru Al Ru Al Ru Al Ru Al Ru Al Ru Al Ru Al Ru Al Ru Al Ru Ru Al Ru Al Ru Al Ru Al Ru Al Ru Al Ru Al Ru Al Ru Al Ru Al Al Ru Ru Al Ru Al Ru Al Ru Al Ru Al Ru Al Ru Al Ru Al Ru Al Ru Ru Al Ru Al Ru Al Ru Al Ru Al Ru Al Ru Al Ru Al Ru Al Ru Al Al Ru Ru Al Ru Al Ru Al Ru Al Ru Al Ru Al Ru Al Ru Al Ru Al Ru C", "lowest_form_A": [[2.11, 9.14, 0.0], [2.11, 12.05, 0.0], [-0.0, 10.54, 0.0], [-0.0, 7.88, 1.26], [-0.0, 12.6, 1.67], [-0.0, 12.6, 22.76], [-0.0, 7.88, 23.16], [4.22, 2.82, 0.0], [4.22, 5.72, 0.0], [2.11, 4.21, 0.0], [2.11, 1.55, 1.26], [2.11, 6.27, 1.67], [2.11, 6.27, 22.76], [2.11, 1.55, 23.16], [6.33, 9.14, 0.0], [6.33, 12.05, 0.0], [4.22, 10.54, 0.0], [4.22, 7.88, 1.26], [4.22, 12.6, 1.67], [4.22, 12.6, 22.76], [4.22, 7.88, 23.16], [2.12, 11.24, 2.18], [0.01, 9.95, 2.64], [2.12, 8.45, 2.93], [0.01, 7.01, 3.67], [0.01, 11.97, 4.15], [2.12, 10.53, 4.63], [0.01, 9.15, 5.07], [2.12, 7.78, 5.54], [0.02, 6.34, 6.09], [0.02, 11.23, 6.61], [2.13, 9.85, 7.1], [0.02, 8.47, 7.55], [2.12, 7.04, 8.04], [2.13, 12.0, 8.52], [0.02, 10.58, 9.13], [2.11, 9.07, 9.54], [0.02, 7.75, 10.02], [2.12, 6.4, 10.52], [2.21, 11.15, 10.93], [0.09, 9.86, 11.59], [0.05, 6.87, 12.2], [2.11, 8.44, 12.21], [2.14, 11.11, 13.46], [2.09, 6.39, 13.89], [-0.07, 7.79, 14.38], [2.13, 9.03, 14.87], [0.0, 10.51, 15.2], [2.11, 11.96, 15.89], [2.07, 7.02, 16.37], [-0.02, 8.44, 16.9], [2.08, 9.83, 17.31], [-0.01, 11.21, 17.82], [-0.02, 6.32, 18.34], [2.09, 7.77, 18.88], [-0.01, 9.14, 19.36], [2.1, 10.51, 19.79], [-0.01, 11.96, 20.29], [-0.01, 7.0, 20.76], [2.1, 8.44, 21.5], [-0.0, 9.95, 21.79], [2.11, 11.23, 22.25], [4.22, 4.91, 2.18], [2.12, 3.63, 2.64], [4.23, 2.12, 2.93], [2.12, 0.69, 3.67], [2.12, 5.64, 4.16], [4.23, 4.2, 4.63], [2.12, 2.83, 5.08], [4.23, 1.46, 5.54], [2.13, 0.01, 6.09], [2.13, 4.9, 6.64], [4.23, 3.52, 7.1], [2.13, 2.15, 7.56], [4.24, 0.71, 8.04], [4.24, 5.67, 8.51], [2.12, 4.22, 9.24], [4.27, 2.75, 9.54], [2.15, 1.45, 10.04], [4.25, 0.08, 10.53], [4.18, 4.83, 10.93], [2.13, 3.51, 12.14], [2.12, 0.61, 12.22], [4.33, 2.17, 12.25], [4.22, 4.74, 13.48], [4.19, 0.01, 13.89], [2.09, 1.41, 14.41], [4.05, 2.7, 15.06], [2.06, 4.22, 15.18], [4.19, 5.63, 15.9], [4.2, 0.66, 16.41], [2.08, 2.12, 16.89], [4.21, 3.52, 17.37], [2.08, 4.88, 17.78], [2.1, -0.01, 18.34], [4.2, 1.44, 18.9], [2.1, 2.81, 19.36], [4.21, 4.19, 19.82], [2.1, 5.63, 20.27], [2.1, 0.68, 20.75], [4.21, 2.11, 21.5], [2.1, 3.62, 21.79], [4.21, 4.9, 22.25], [6.33, 11.24, 2.18], [4.22, 9.96, 2.64], [6.34, 8.45, 2.93], [4.23, 7.02, 3.67], [4.23, 11.97, 4.16], [6.34, 10.53, 4.63], [4.23, 9.16, 5.08], [6.34, 7.78, 5.54], [4.23, 6.34, 6.09], [4.24, 11.22, 6.65], [6.35, 9.85, 7.1], [4.24, 8.48, 7.56], [6.35, 7.04, 8.03], [6.35, 11.98, 8.51], [4.25, 10.55, 9.24], [6.35, 9.03, 9.55], [4.23, 7.77, 10.01], [6.36, 6.37, 10.51], [6.34, 11.09, 10.92], [4.24, 9.84, 12.23], [4.24, 6.95, 12.2], [6.34, 8.44, 12.22], [6.34, 11.1, 13.49], [6.34, 6.37, 13.9], [4.21, 7.71, 14.4], [6.3, 9.02, 14.88], [4.21, 10.52, 15.18], [6.3, 11.95, 15.92], [6.31, 6.98, 16.38], [4.2, 8.45, 16.86], [6.31, 9.82, 17.32], [4.2, 11.18, 17.79], [4.2, 6.32, 18.33], [6.32, 7.76, 18.88], [4.2, 9.13, 19.35], [6.31, 10.51, 19.8], [4.21, 11.96, 20.28], [4.21, 7.0, 20.75], [6.32, 8.44, 21.5], [4.21, 9.95, 21.78], [6.32, 11.23, 22.25], [-0.84, 9.54, 13.66]], "top_of_the_easiest_route_A": [[2.11, 9.14, 0.0], [2.11, 12.05, 0.0], [0.0, 10.54, 0.0], [0.0, 7.88, 1.26], [0.0, 12.6, 1.67], [0.0, 12.6, 22.76], [0.0, 7.88, 23.16], [4.22, 2.82, 0.0], [4.22, 5.72, 0.0], [2.11, 4.21, 0.0], [2.11, 1.55, 1.26], [2.11, 6.27, 1.67], [2.11, 6.27, 22.76], [2.11, 1.55, 23.16], [6.33, 9.14, 0.0], [6.33, 12.05, 0.0], [4.22, 10.54, 0.0], [4.22, 7.88, 1.26], [4.22, 12.6, 1.67], [4.22, 12.6, 22.76], [4.22, 7.88, 23.16], [2.11, 11.22, 2.17], [0.0, 9.94, 2.63], [2.11, 8.43, 2.93], [0.0, 6.98, 3.66], [0.0, 11.94, 4.14], [2.11, 10.5, 4.62], [0.0, 9.12, 5.06], [2.11, 7.74, 5.53], [-0.0, 6.29, 6.08], [0.0, 11.18, 6.62], [2.11, 9.79, 7.08], [0.0, 8.42, 7.54], [2.11, 6.98, 8.02], [2.11, 11.9, 8.51], [-0.01, 10.49, 9.15], [2.08, 8.99, 9.54], [-0.02, 7.67, 10.0], [2.11, 6.32, 10.51], [2.14, 11.06, 10.94], [0.04, 9.72, 11.72], [0.07, 6.86, 12.21], [2.11, 8.43, 12.21], [2.04, 11.08, 13.5], [2.07, 6.46, 13.96], [-0.03, 7.78, 14.39], [2.07, 9.07, 14.9], [-0.03, 10.61, 15.25], [2.12, 12.01, 15.9], [2.09, 7.08, 16.42], [-0.01, 8.5, 16.87], [2.11, 9.88, 17.33], [0.0, 11.25, 17.81], [-0.0, 6.36, 18.33], [2.1, 7.81, 18.91], [-0.0, 9.17, 19.36], [2.11, 10.55, 19.8], [0.0, 11.99, 20.28], [-0.0, 7.03, 20.76], [2.1, 8.46, 21.51], [-0.0, 9.96, 21.79], [2.11, 11.24, 22.25], [4.22, 4.89, 2.17], [2.11, 3.62, 2.64], [4.22, 2.1, 2.93], [2.11, 0.66, 3.66], [2.11, 5.61, 4.14], [4.22, 4.17, 4.61], [2.1, 2.79, 5.06], [4.22, 1.42, 5.51], [2.11, -0.03, 6.08], [2.11, 4.85, 6.62], [4.22, 3.47, 7.06], [2.11, 2.09, 7.54], [4.22, 0.64, 7.98], [4.22, 5.59, 8.51], [2.12, 4.17, 9.16], [4.22, 2.68, 9.47], [2.13, 1.34, 10.0], [4.22, -0.1, 10.39], [4.22, 4.75, 11.01], [2.07, 3.39, 11.75], [2.04, 0.53, 12.21], [4.22, 1.84, 12.08], [4.21, 5.04, 13.76], [4.22, 0.0, 13.9], [2.14, 1.46, 14.38], [4.22, 2.75, 14.86], [2.14, 4.28, 15.24], [4.22, 5.77, 16.09], [4.22, 0.73, 16.38], [2.12, 2.17, 16.87], [4.22, 3.54, 17.34], [2.11, 4.92, 17.81], [2.11, 0.03, 18.33], [4.22, 1.47, 18.89], [2.11, 2.84, 19.36], [4.22, 4.21, 19.81], [2.11, 5.66, 20.28], [2.11, 0.7, 20.76], [4.22, 2.13, 21.51], [2.11, 3.64, 21.79], [4.22, 4.91, 22.25], [6.33, 11.22, 2.17], [4.22, 9.94, 2.63], [6.33, 8.43, 2.93], [4.22, 6.98, 3.66], [4.22, 11.94, 4.14], [6.33, 10.5, 4.62], [4.22, 9.11, 5.06], [6.33, 7.74, 5.53], [4.22, 6.29, 6.08], [4.22, 11.16, 6.62], [6.33, 9.79, 7.08], [4.22, 8.4, 7.53], [6.33, 6.98, 8.02], [6.33, 11.9, 8.51], [4.22, 10.42, 9.18], [6.36, 8.99, 9.54], [4.22, 7.69, 9.99], [6.33, 6.31, 10.51], [6.3, 11.06, 10.94], [4.22, 9.86, 12.31], [4.22, 6.98, 12.22], [6.32, 8.43, 12.21], [6.39, 11.08, 13.5], [6.36, 6.46, 13.96], [4.22, 7.85, 14.42], [6.37, 9.07, 14.9], [4.22, 10.56, 15.21], [6.32, 12.01, 15.9], [6.35, 7.08, 16.42], [4.22, 8.5, 16.9], [6.33, 9.88, 17.33], [4.22, 11.25, 17.79], [4.22, 6.38, 18.41], [6.33, 7.81, 18.91], [4.22, 9.18, 19.36], [6.33, 10.55, 19.8], [4.22, 11.98, 20.28], [4.22, 7.04, 20.79], [6.34, 8.46, 21.51], [4.22, 9.96, 21.79], [6.33, 11.24, 22.25], [-2.09, 9.95, 12.6]]}, "run_times": ["search for forms and paths on the learned potential PET-MAD (145 atoms): 2,779 s on 16 vCPUs (AMD EPYC).", "r²SCAN relaxations of forms, paths and saddles in the DFT code, 21 runs (129 to 145 atoms): 143 to 3,871 s each on 8 vCPUs (AMD EPYC, Intel Xeon).", "search for forms and paths on the learned potential PET-MAD, 9 runs (129 to 145 atoms): 3 to 668 s each on 8 vCPUs (AMD EPYC).", "r²SCAN single point, with a search for lower electronic states, in the DFT code, 10 runs (145 atoms): 456 to 1,681 s each on 16 vCPUs (AMD EPYC, Intel Xeon, Intel Xeon Platinum 8375C).", "PBEsol stresses of the perfect crystal, for its lattice, in the DFT code (2 atoms): 5 s on 16 vCPUs (AMD EPYC).", "PBEsol single point, with a search for lower electronic states, in the DFT code, 2 runs (145 atoms): 347 to 737 s each on 16 vCPUs (Intel Xeon).", "PBEsol single point, with a search for lower electronic states, in the DFT code, 6 runs (128 to 145 atoms): 20 to 23 s each on one H100.", "RPBE stresses of the perfect crystal, for its lattice, in the DFT code (2 atoms): 5 s on 16 vCPUs (AMD EPYC).", "RPBE single point, with a search for lower electronic states, in the DFT code, 2 runs (145 atoms): 298 to 316 s each on 16 vCPUs (AMD EPYC, Intel Xeon).", "RPBE single point, with a search for lower electronic states, in the DFT code, 5 runs (129 to 145 atoms): 22 to 28 s each on one H100.", "r²SCAN single point, with a search for lower electronic states, in the DFT code, 2 runs (128 to 144 atoms): 28 to 34 s each on one H200.", "r²SCAN single point, with a search for lower electronic states, in the DFT code, 3 runs (129 atoms): 39 to 42 s each on one H100.", "RPBE single point, with a search for lower electronic states, in the DFT code (128 atoms): 21 s on one H200."]}